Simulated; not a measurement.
{"material": "P6₃/mmc BaAgSb(0001) on R-3m Bi₂Se₃(0001)", "family": "junctions of semiconductors and insulators", "design": {"substrate": "Bi2Se3", "film": "BaAgSb", "fit": 1}, "method": "One abrupt interface between two stoichiometric slabs in vacuum, at 0 K, with the film strained to the substrate. Indices are on the axes of each space group's standard setting. Each crystal was relaxed beforehand in r²SCAN+rVV10 in VASP. The learned potential PET-MAD ranked its faces and endings, and with D3 chose the arrangement, and but for magnetic metals and some other magnets set the film's thinning and inner displacements and each slab's far face, which DFT holds as they are. r²SCAN+rVV10 in our DFT code (PAW, 480 eV, dipole correction) relaxed up to 6 Å on each side of the interface, and the same atoms of each slab alone, for up to three pairs of endings. The values are those of the pair with the highest work of separation less the cost of its two cuts, which is the potential's less what the bare slabs gain in DFT. Band edges are those of the unstrained bulk crystals in HSE06, plus any spin–orbit shift, lined up by the atoms' potentials in each slab's middle, and followed to the interface along any field there. The spin–orbit shifts of Bi₂Se₃ and BaAgSb are HSE06's own, on that build. They're how far the whole zone's edges move, against the mean potential, when the coupling is turned on.", "check_against_measurements": {"summary": "The valence offsets were compared with published measurements on 103 pairs, whatever face was measured, and the conduction offsets on 40, many of them derived from measured gaps. They were 0.91 and 0.93 eV off (root mean square). Half of the valence offsets were within 0.38 eV, but 19 missed by over 1 eV, and the worst by 3.9 eV. Sorted afterwards, those with a face that is said to be made neutral by a partly filled plane, or with a warning of a field, did no better than predicting no change, and those with a gap of over 6 eV were about 1.2 eV off. The work and the dipole are unchecked. About a fifth of the library was added after this comparison: most of its magnets, ordered alloys and semimetals, every crystal of over 24 atoms, and those with Pr, Nd or a noble gas.", "properties": {"valence offset": {"bar": "missed, with a mean error in a change of 0.92 eV, against a bar of 0.35 and 1.76 for predicting no change", "least_change_taken_as_resolved": "0.95 eV"}, "conduction offset": {"bar": "missed, with a mean error in a change of 0.70 eV, against a bar of 0.35 and 1.42 for predicting no change", "least_change_taken_as_resolved": "0.95 eV"}}}, "known_limit": "Our DFT code often warns that a k-mesh, which is shifted off Γ, lacks the crystal's symmetry. For 107 bulk crystals with that warning, the HSE06 gaps were within 0.1 eV of VASP's. Its effect on the slabs is untested.", "warnings": ["Nothing tests how far the two crystals would react in time, or whether this interface could be grown. Other faces, endings or oxygen contents can give very different values."], "caution": "Some of these results are doubtful; see the notes after them.", "substrate": {"formula": "Bi2Se3", "space_group": "R-3m", "lattice_lengths_A": [4.148, 4.148, 29.205], "face": "(0001)", "cells_in_the_ending": 1, "outer_planes_before_relaxing": "Se, Bi at 1.6 Å", "on_the_relaxed_bare_face": "each element's outermost atom lies at a depth of 0.0 Å for Se and 1.5 Å for Bi", "hse06_gap_eV": null, "r2scan_rvv10_gap_without_spin_orbit_coupling_eV": 0.57, "spin_orbit_coupling_included": true, "bare_ionisation_energy_eV": null, "bare_electron_affinity_eV": null}, "film": {"formula": "BaAgSb", "space_group": "P6_3/mmc", "lattice_lengths_A": [4.844, 4.844, 9.208], "face": "(0001)", "cells_in_the_ending": 2, "outer_planes_before_relaxing": "Ba, Ag₂Sb₂ at 2.3 Å", "on_the_relaxed_bare_face": "each element's outermost atom lies at a depth of 0.0 Å for Ba, 1.8 Å for Sb and 1.8 Å for Ag", "note": "The lattice lengths are the unstrained crystal's, and the bare levels the strained film's.", "hse06_gap_eV": 0.32, "r2scan_rvv10_gap_without_spin_orbit_coupling_eV": 0.26, "spin_orbit_coupling_included": true, "bare_ionisation_energy_eV": 1.02, "bare_electron_affinity_eV": 0.7}, "fit": "6 cells of BaAgSb(0001) on 8 of Bi₂Se₃(0001), with [01-10] along [1-210], in 119.2 Å² and 210 atoms; the film is strained by −1.1% and −1.1% in the plane and +1.1% along its normal", "values": {"valence_offset_eV": null, "conduction_offset_eV": null, "work_of_separation_J_per_m2": 0.61, "shortest_distance_across_A": 3.14, "interface_dipole_eV": null, "alignment": null}, "standard_errors": {"valence_offset_eV": null, "conduction_offset_eV": null, "interface_dipole_eV": null}, "definitions": {"valence_offset_eV": "The film's valence edge less the substrate's.", "conduction_offset_eV": "The film's conduction edge less the substrate's.", "work_of_separation_J_per_m2": "The energy to part the interface into two relaxed slabs, with the film still strained.", "shortest_distance_across_A": "The shortest distance between an atom of the substrate and one of the film.", "interface_dipole_eV": "How far joining raises the film's levels against the substrate's, from where a common vacuum level puts them.", "standard_errors": "Rough allowances for tied endings, a field in a slab, charge in r²SCAN's bands or a semimetal's gap on the k-mesh. They aren't statistical, and leave out the method's own error."}, "search": ["the learned potential PET-MAD, with D3's dispersion, relaxed 32 placings, and has a work of separation of 0.77 J/m² for this one", "Bi₂Se₃ ends, before relaxing and in one cell of its face, in Se, Bi at 1.6 Å", "BaAgSb(0001) is made neutral by a partly filled outer plane, and ends, before relaxing and in 2 cells of its face, in Ba, Ag₂Sb₂ at 2.3 Å"], "other_endings": [], "bonding": "shortest distance across 3.14 Å (Ba–Se, the film's atom first); contacts within 1.17 times their covalent radii and 0.7 Å of both atoms' shortest: Ba–Se 5.9 per nm² at 3.14–3.75 Å", "structure": {"cell_A": [[8.295, 0.0, 0.0], [0.0, 14.368, 0.0], [0.0, 0.0, 64.8]], "symbols": "Se Bi Se Bi Se Se Bi Se Bi Se Se Bi Se Bi Se Se Bi Se Bi Se Se Bi Se Bi Se Se Bi Se Bi Se Se Bi Se Bi Se Se Bi Se Bi Se Se Bi Se Bi Se Se Bi Se Bi Se Se Bi Se Bi Se Se Bi Se Bi Se Se Bi Se Bi Se Se Bi Se Bi Se Se Bi Se Bi Se Se Bi Se Bi Se Se Bi Se Bi Se Se Bi Se Bi Se Se Bi Se Bi Se Se Bi Se Bi Se Se Bi Se Bi Se Se Bi Se Bi Se Se Bi Se Bi Se Se Bi Se Bi Se Ba Ag Sb Ag Sb Ba Ba Ag Sb Ag Sb Ba Ba Ag Sb Ag Sb Ba Ba Ag Sb Ag Sb Ba Ba Ag Sb Ag Sb Ba Ba Ag Sb Ag Sb Ba Ba Ag Sb Ag Sb Ba Ba Ag Sb Ag Sb Ba Ba Ag Sb Ag Sb Ba Ba Ag Sb Ag Sb Ba Ba Ag Sb Ag Sb Ba Ba Ag Sb Ag Sb Ba Ba Ag Sb Ag Sb Ba Ba Ag Sb Ag Sb Ba Ba Ag Sb Ag Sb Ba", "substrate_atoms": 120, "positions_from_the_learned_potential_A": [[2.08, 3.6, 6.53], [2.08, 1.2, 8.07], [0.01, 2.4, 10.01], [8.3, 0.0, 11.93], [2.07, 1.2, 13.49], [8.3, 2.39, 16.23], [8.3, 0.0, 17.79], [2.07, 1.2, 19.73], [8.3, 2.39, 21.66], [0.0, 0.0, 23.22], [2.07, 1.2, 25.97], [8.3, 2.39, 27.53], [8.24, 0.01, 29.51], [2.09, 1.27, 31.26], [8.21, 2.33, 32.82], [6.23, 3.6, 6.53], [6.23, 1.2, 8.07], [4.15, 2.4, 10.01], [4.15, 0.0, 11.93], [6.22, 1.2, 13.49], [4.15, 2.39, 16.23], [4.15, 0.0, 17.79], [6.22, 1.2, 19.73], [4.15, 2.39, 21.66], [4.15, 0.0, 23.22], [6.22, 1.2, 25.97], [4.15, 2.39, 27.53], [4.14, 14.33, 29.5], [6.11, 1.12, 31.39], [4.06, 2.39, 33.02], [4.16, 7.19, 6.53], [4.15, 4.8, 8.07], [2.08, 5.99, 10.01], [2.07, 3.59, 11.93], [4.15, 4.79, 13.49], [2.07, 5.99, 16.23], [2.07, 3.59, 17.79], [4.15, 4.79, 19.73], [2.07, 5.99, 21.66], [2.07, 3.59, 23.22], [4.15, 4.79, 25.97], [2.07, 5.99, 27.53], [2.08, 3.64, 29.5], [4.16, 4.77, 31.47], [2.03, 5.9, 33.06], [2.08, 10.78, 6.53], [2.08, 8.39, 8.07], [0.01, 9.58, 10.01], [8.3, 7.18, 11.93], [2.07, 8.38, 13.49], [8.3, 9.58, 16.23], [8.3, 7.18, 17.79], [2.07, 8.38, 19.73], [8.3, 9.58, 21.66], [0.0, 7.18, 23.22], [2.07, 8.38, 25.97], [8.3, 9.58, 27.53], [8.27, 7.19, 29.54], [2.08, 8.4, 31.37], [0.03, 9.68, 32.98], [0.01, 7.19, 6.53], [0.01, 4.8, 8.07], [6.23, 5.99, 10.01], [6.22, 3.59, 11.93], [0.0, 4.79, 13.49], [6.22, 5.99, 16.23], [6.22, 3.59, 17.79], [8.3, 4.79, 19.73], [6.22, 5.99, 21.66], [6.22, 3.59, 23.22], [8.3, 4.79, 25.97], [6.22, 5.99, 27.53], [6.18, 3.59, 29.56], [8.23, 4.82, 31.35], [6.25, 5.98, 33.04], [6.23, 10.78, 6.53], [6.23, 8.39, 8.07], [4.15, 9.58, 10.01], [4.15, 7.18, 11.93], [6.22, 8.38, 13.49], [4.15, 9.58, 16.23], [4.15, 7.18, 17.79], [6.22, 8.38, 19.73], [4.15, 9.58, 21.66], [4.15, 7.18, 23.22], [6.22, 8.38, 25.97], [4.15, 9.58, 27.53], [4.17, 7.19, 29.58], [6.18, 8.34, 31.46], [4.11, 9.54, 33.04], [4.16, 0.01, 6.53], [4.15, 11.98, 8.07], [2.08, 13.17, 10.01], [2.07, 10.78, 11.93], [4.15, 11.97, 13.49], [2.07, 13.17, 16.23], [2.07, 10.78, 17.79], [4.15, 11.97, 19.73], [2.07, 13.17, 21.66], [2.07, 10.78, 23.22], [4.15, 11.97, 25.97], [2.07, 13.17, 27.53], [2.12, 10.73, 29.55], [4.23, 11.87, 31.41], [2.17, 13.23, 32.79], [0.01, 0.01, 6.53], [0.01, 11.98, 8.07], [6.23, 13.17, 10.01], [6.22, 10.78, 11.93], [0.0, 11.97, 13.49], [6.22, 13.17, 16.23], [6.22, 10.78, 17.79], [8.3, 11.97, 19.73], [6.22, 13.17, 21.66], [6.22, 10.78, 23.22], [8.3, 11.97, 25.97], [6.22, 13.17, 27.53], [6.24, 10.75, 29.52], [8.29, 12.02, 31.3], [6.3, 13.13, 33.02], [5.28, 5.49, 58.27], [6.54, 7.88, 56.15], [7.88, 10.28, 56.17], [2.28, 5.48, 56.45], [3.72, 7.88, 56.49], [5.07, 5.49, 53.96], [1.01, 7.88, 54.01], [7.88, 10.28, 51.65], [6.49, 7.88, 51.65], [3.73, 7.88, 51.65], [2.35, 5.49, 51.65], [5.11, 5.49, 49.32], [0.96, 7.88, 49.32], [6.49, 7.88, 47.0], [7.88, 10.28, 47.0], [2.35, 5.49, 47.0], [3.73, 7.88, 47.0], [5.11, 5.49, 44.67], [0.96, 7.88, 44.67], [7.88, 10.28, 42.34], [6.49, 7.88, 42.34], [3.73, 7.88, 42.34], [2.35, 5.49, 42.34], [5.18, 5.5, 39.93], [0.94, 7.88, 39.98], [6.46, 7.86, 37.57], [7.85, 10.26, 37.73], [2.43, 5.5, 37.81], [3.73, 7.9, 37.79], [1.06, 7.88, 35.49], [5.28, 10.28, 58.27], [6.54, 12.67, 56.15], [7.88, 0.7, 56.17], [2.28, 10.27, 56.45], [3.72, 12.67, 56.49], [5.07, 10.28, 53.96], [1.01, 12.67, 54.01], [7.88, 0.7, 51.65], [6.49, 12.67, 51.65], [3.73, 12.67, 51.65], [2.35, 10.28, 51.65], [5.11, 10.28, 49.32], [0.96, 12.67, 49.32], [6.49, 12.67, 47.0], [7.88, 0.7, 47.0], [2.35, 10.28, 47.0], [3.73, 12.67, 47.0], [5.11, 10.28, 44.67], [0.96, 12.67, 44.67], [7.88, 0.7, 42.34], [6.49, 12.67, 42.34], [3.73, 12.67, 42.34], [2.35, 10.28, 42.34], [5.11, 10.29, 39.93], [0.93, 12.69, 39.96], [6.39, 12.68, 37.6], [7.9, 0.72, 37.62], [2.35, 10.28, 37.73], [3.67, 12.67, 37.73], [0.74, 12.58, 35.49], [5.28, 0.7, 58.27], [6.54, 3.1, 56.15], [7.88, 5.49, 56.17], [2.28, 0.69, 56.45], [3.72, 3.09, 56.49], [5.07, 0.7, 53.96], [1.01, 3.09, 54.01], [7.88, 5.49, 51.65], [6.49, 3.09, 51.65], [3.73, 3.09, 51.65], [2.35, 0.7, 51.65], [5.11, 0.7, 49.32], [0.96, 3.09, 49.32], [6.49, 3.09, 47.0], [7.88, 5.49, 47.0], [2.35, 0.7, 47.0], [3.73, 3.09, 47.0], [5.11, 0.7, 44.67], [0.96, 3.09, 44.67], [7.88, 5.49, 42.34], [6.49, 3.09, 42.34], [3.73, 3.09, 42.34], [2.35, 0.7, 42.34], [5.15, 0.69, 39.92], [0.94, 3.08, 39.96], [6.51, 3.1, 37.53], [7.93, 5.49, 37.61], [2.38, 0.71, 37.69], [3.78, 3.09, 37.87], [1.35, 3.24, 35.46]], "relaxed_positions_A": [[2.08, 3.6, 6.53], [2.08, 1.2, 8.07], [0.01, 2.4, 10.01], [8.3, 0.0, 11.93], [2.07, 1.2, 13.49], [8.3, 2.39, 16.23], [8.3, 0.0, 17.79], [2.07, 1.2, 19.73], [8.3, 2.39, 21.66], [0.0, 0.0, 23.22], [2.07, 1.2, 25.97], [8.3, 2.39, 27.53], [8.25, 0.03, 29.48], [2.09, 1.28, 31.24], [8.22, 2.34, 32.81], [6.23, 3.6, 6.53], [6.23, 1.2, 8.07], [4.15, 2.4, 10.01], [4.15, 0.0, 11.93], [6.22, 1.2, 13.49], [4.15, 2.39, 16.23], [4.15, 0.0, 17.79], [6.22, 1.2, 19.73], [4.15, 2.39, 21.66], [4.15, 0.0, 23.22], [6.22, 1.2, 25.97], [4.15, 2.39, 27.53], [4.13, 14.33, 29.48], [6.13, 1.13, 31.37], [4.07, 2.39, 32.99], [4.16, 7.19, 6.53], [4.15, 4.8, 8.07], [2.08, 5.99, 10.01], [2.07, 3.59, 11.93], [4.15, 4.79, 13.49], [2.07, 5.99, 16.23], [2.07, 3.59, 17.79], [4.15, 4.79, 19.73], [2.07, 5.99, 21.66], [2.07, 3.59, 23.22], [4.15, 4.79, 25.97], [2.07, 5.99, 27.53], [2.09, 3.66, 29.48], [4.18, 4.78, 31.44], [2.03, 5.89, 33.02], [2.08, 10.78, 6.53], [2.08, 8.39, 8.07], [0.01, 9.58, 10.01], [8.3, 7.18, 11.93], [2.07, 8.38, 13.49], [8.3, 9.58, 16.23], [8.3, 7.18, 17.79], [2.07, 8.38, 19.73], [8.3, 9.58, 21.66], [0.0, 7.18, 23.22], [2.07, 8.38, 25.97], [8.3, 9.58, 27.53], [8.27, 7.2, 29.52], [2.08, 8.42, 31.36], [0.03, 9.7, 32.96], [0.01, 7.19, 6.53], [0.01, 4.8, 8.07], [6.23, 5.99, 10.01], [6.22, 3.59, 11.93], [0.0, 4.79, 13.49], [6.22, 5.99, 16.23], [6.22, 3.59, 17.79], [8.3, 4.79, 19.73], [6.22, 5.99, 21.66], [6.22, 3.59, 23.22], [8.3, 4.79, 25.97], [6.22, 5.99, 27.53], [6.19, 3.59, 29.53], [8.24, 4.82, 31.34], [6.25, 5.99, 33.02], [6.23, 10.78, 6.53], [6.23, 8.39, 8.07], [4.15, 9.58, 10.01], [4.15, 7.18, 11.93], [6.22, 8.38, 13.49], [4.15, 9.58, 16.23], [4.15, 7.18, 17.79], [6.22, 8.38, 19.73], [4.15, 9.58, 21.66], [4.15, 7.18, 23.22], [6.22, 8.38, 25.97], [4.15, 9.58, 27.53], [4.17, 7.2, 29.56], [6.19, 8.35, 31.45], [4.1, 9.55, 33.02], [4.16, 0.01, 6.53], [4.15, 11.98, 8.07], [2.08, 13.17, 10.01], [2.07, 10.78, 11.93], [4.15, 11.97, 13.49], [2.07, 13.17, 16.23], [2.07, 10.78, 17.79], [4.15, 11.97, 19.73], [2.07, 13.17, 21.66], [2.07, 10.78, 23.22], [4.15, 11.97, 25.97], [2.07, 13.17, 27.53], [2.12, 10.75, 29.53], [4.23, 11.89, 31.4], [2.16, 13.25, 32.77], [0.01, 0.01, 6.53], [0.01, 11.98, 8.07], [6.23, 13.17, 10.01], [6.22, 10.78, 11.93], [0.0, 11.97, 13.49], [6.22, 13.17, 16.23], [6.22, 10.78, 17.79], [8.3, 11.97, 19.73], [6.22, 13.17, 21.66], [6.22, 10.78, 23.22], [8.3, 11.97, 25.97], [6.22, 13.17, 27.53], [6.25, 10.75, 29.5], [8.31, 12.04, 31.27], [6.3, 13.15, 32.98], [5.29, 5.49, 58.28], [6.55, 7.89, 56.16], [7.88, 10.28, 56.18], [2.29, 5.48, 56.46], [3.73, 7.88, 56.49], [5.08, 5.49, 53.97], [1.02, 7.88, 54.02], [7.89, 10.28, 51.66], [6.5, 7.88, 51.66], [3.74, 7.88, 51.66], [2.36, 5.49, 51.66], [5.12, 5.49, 49.33], [0.97, 7.88, 49.33], [6.5, 7.88, 47.0], [7.89, 10.28, 47.0], [2.36, 5.49, 47.0], [3.74, 7.88, 47.0], [5.12, 5.49, 44.68], [0.97, 7.88, 44.68], [7.89, 10.28, 42.35], [6.5, 7.88, 42.35], [3.74, 7.88, 42.35], [2.36, 5.49, 42.35], [5.18, 5.5, 39.98], [0.96, 7.88, 40.03], [6.46, 7.85, 37.54], [7.84, 10.25, 37.71], [2.4, 5.5, 37.8], [3.75, 7.9, 37.75], [1.08, 7.89, 35.49], [5.29, 10.28, 58.28], [6.55, 12.68, 56.16], [7.88, 0.7, 56.18], [2.29, 10.27, 56.46], [3.73, 12.67, 56.49], [5.08, 10.28, 53.97], [1.02, 12.67, 54.02], [7.89, 0.7, 51.66], [6.5, 12.67, 51.66], [3.74, 12.67, 51.66], [2.36, 10.28, 51.66], [5.12, 10.28, 49.33], [0.97, 12.67, 49.33], [6.5, 12.67, 47.0], [7.89, 0.7, 47.0], [2.36, 10.28, 47.0], [3.74, 12.67, 47.0], [5.12, 10.28, 44.68], [0.97, 12.67, 44.68], [7.89, 0.7, 42.35], [6.5, 12.67, 42.35], [3.74, 12.67, 42.35], [2.36, 10.28, 42.35], [5.12, 10.29, 39.98], [0.95, 12.69, 40.01], [6.4, 12.69, 37.59], [7.9, 0.73, 37.58], [2.32, 10.28, 37.72], [3.69, 12.67, 37.66], [0.74, 12.58, 35.48], [5.29, 0.7, 58.28], [6.55, 3.1, 56.16], [7.88, 5.49, 56.18], [2.29, 0.7, 56.46], [3.73, 3.09, 56.49], [5.08, 0.7, 53.97], [1.02, 3.09, 54.02], [7.89, 5.49, 51.66], [6.5, 3.09, 51.66], [3.74, 3.09, 51.66], [2.36, 0.7, 51.66], [5.12, 0.7, 49.33], [0.97, 3.09, 49.33], [6.5, 3.09, 47.0], [7.89, 5.49, 47.0], [2.36, 0.7, 47.0], [3.74, 3.09, 47.0], [5.12, 0.7, 44.68], [0.97, 3.09, 44.68], [7.89, 5.49, 42.35], [6.5, 3.09, 42.35], [3.74, 3.09, 42.35], [2.36, 0.7, 42.35], [5.16, 0.68, 39.96], [0.95, 3.08, 40.01], [6.5, 3.11, 37.47], [7.92, 5.48, 37.58], [2.36, 0.71, 37.68], [3.81, 3.09, 37.86], [1.41, 3.24, 35.44]], "largest_force_eV_per_A": 0.019}, "notes_on_the_results": {"warnings": ["The slab of Bi₂Se₃ carries a field. The values are less sure for that.", "Over the whole zone, and with spin–orbit coupling, HSE06 leaves Bi₂Se₃ next to no gap, so it has no band edges to line up.", "BaAgSb's bare levels, and so the dipole, are those of its partly filled plane, and may be far from a real surface's. So may the line-up, where the crystals hardly bond.", "The comparison with measurements had no search of the whole zone, and took every spin–orbit shift from r²SCAN, so it doesn't test how the edges of BaAgSb are found here."], "why_null": "Values of valence_offset_eV, conduction_offset_eV, interface_dipole_eV, alignment, hse06_gap_eV, bare_ionisation_energy_eV and bare_electron_affinity_eV that aren't known to be sound are left out."}, "run_times": ["structure search with the learned potential PET-MAD and D3 (210 atoms): 412 s on 16 vCPUs (AMD EPYC).", "r²SCAN+rVV10 potentials and edges of a bulk crystal in our DFT code, 2 runs (5 to 6 atoms): 6 to 10 s each on 16 vCPUs (AMD EPYC, Intel Xeon).", "HSE06 band edges of a bulk crystal in our DFT code, 2 runs (5 to 6 atoms): 9 to 11 s each on 16 vCPUs (AMD EPYC).", "r²SCAN+rVV10 relaxation of a slab in our DFT code, 3 runs (90 to 210 atoms): 191 to 2,619 s each on 16 vCPUs (Intel Xeon).", "r²SCAN+rVV10 single point of a slab in our DFT code (210 atoms): 533 s on 60 vCPUs (Intel Xeon).", "r²SCAN+rVV10 single point of a slab in our DFT code (120 atoms): 365 s on 16 vCPUs (Intel Xeon).", "r²SCAN+rVV10 single point of a slab in our DFT code (90 atoms): 1,907 s on 16 vCPUs (Intel Xeon).", "r²SCAN+rVV10 relaxation of a slab in our DFT code, with no result as it stopped with an error: 1,631 s on 16 vCPUs (Intel Xeon).", "HSE06 band edges of Bi₂Se₃, at listed points and over the zone, in our DFT code (5 atoms): 15 s on 16 vCPUs (AMD EPYC).", "HSE06 band edges of Bi₂Se₃ over the zone, without and with spin–orbit coupling, each started from r²SCAN, in our DFT code (5 atoms): 351 s on 16 vCPUs (Intel Xeon).", "HSE06 band edges of BaAgSb, at listed points and over the zone, in our DFT code (6 atoms): 20 s on 16 vCPUs (Intel Xeon).", "HSE06 band edges of BaAgSb over the zone, without and with spin–orbit coupling, each started from r²SCAN, in our DFT code (6 atoms): 110 s on 16 vCPUs (Intel Xeon)."]}